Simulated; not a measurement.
{"property": "nucleation of a metal on a surface: a small cluster, flat against heaped", "metal": "Sb", "atoms": 4, "substrate": "monolayer MoS₂", "series": ["Sb clusters on monolayer MoS₂, by the number of atoms", "Clusters of 4 atoms on monolayer MoS₂, by the metal", "Clusters of 4 Sb atoms, by the substrate"], "slab": "It's one free-standing layer. Its cell has 48 atoms.", "method": "Plane-wave PAW DFT, with a dipole correction, a 2×2 k-mesh and 0.03 eV of Gaussian smearing, from which the energies are extrapolated to none. r²SCAN+rVV10 (cutoff 450 eV) chose the structures. PBEsol (420 eV) and rev-vdW-DF2 (420 eV) relaxed those again wherever they give a value, with no wider search. Each of these has its own lattice constant. HSE06+D3(BJ) (420 eV) gives single points on r²SCAN+rVV10's structures. In the DFT code each final energy had a search for lower electronic states with collinear spins, which doesn't try every magnetic order. There is no spin–orbit, zero-point or thermal term, and no vibrations were calculated. The free atom is in each method's lowest state, which needn't be the real atom's.", "search": "The learned potentials PET-MAD-S v1.6.0 and PET-OMat-S v1.0.0 (with D3) and a third one relaxed 450 random, grown and altered starts, and any that split or came within 4.3 Å of its periodic image was dropped. r²SCAN+rVV10 at 450 eV on a 1×1 k-mesh shifted off Γ began to relax 16 of their low structures, and went on with 8, of which 4 had the full settings. A potential also chose some of the relaxations' steps, but every structure here ends on DFT's own forces (at most 0.06 eV/Å, or 0.08 in the other relaxed methods).", "definitions": "A cluster is heaped if an atom sits on top of others, or stands over 1.2 Å above one and clearly further from the slab, so an upright one counts. Any other is called flat, and can be tilted, puckered or even three-dimensional. Either may be a saddle. One under which a bond of the slab has parted counts apart, as reacted. Reactions, alloying and defects weren't searched for. But for their difference, the energies are of the lower of flat and heaped, and a positive binding is a gain.", "known_errors": "This method missed our own marks against measurements. In r²SCAN+rVV10, dimers' binding on metals had a median error of 47% (0.09 eV; always guessing the measured median gives 34%), too strong in 6 of 14, with the right sign in 10 of 11 changes over 0.1 eV. Lone atoms' binding, nearly all on metals, had a median error of 26% (0.53 eV; always guessing the measured median gives 15%), too strong in 21 of 26, with the right sign in 48 of 62 changes over 0.1 eV. Whether the flat cluster of six is the lower gave the observed wetting in 50 of 59 pairs, and wrongly said 'wets' in 9 and 'does not wet' in 0, while guessing that metals alone are wetted gets 50. No nitride, silica or passivated face was among these. A search of twice the effort from another seed, on 25 random pairs of this sort, ended over 0.1 eV lower for 8 of 129 structures and as much higher for 1 (by at most 1.2 eV, or 11% of that one's binding against free atoms). It found 6 forms that the first hadn't, and missed 3. With a denser mesh (and a metal one layer thicker) or a wider sheet, the binding per atom of 12 clusters of four against free atoms moved by at most 0.09 eV (2%). Heaped less flat moved by at most 0.11 eV (10% of its mean size), but for one case whose new search missed the lowest heap, by 2.0 eV.", "energies_eV": {"heaped less flat, for the whole cluster (positive if flat is lower)": {"r²SCAN+rVV10": -1.63, "PBEsol": -1.87, "rev-vdW-DF2": -1.67, "HSE06+D3(BJ)": -1.55}, "binding per atom, against lone adatoms": {"r²SCAN+rVV10": 2.14, "PBEsol": 2.22, "rev-vdW-DF2": 2.08, "HSE06+D3(BJ)": 2.08}, "binding of the last atom, against a lone adatom": {"r²SCAN+rVV10": 3.55, "PBEsol": 3.72, "rev-vdW-DF2": 3.41}, "binding per atom, against free atoms": {"r²SCAN+rVV10": 2.41, "PBEsol": 2.69, "rev-vdW-DF2": 2.58, "HSE06+D3(BJ)": 2.57}, "binding against two clusters, of 2 and 2 atoms": {"r²SCAN+rVV10": 3.31, "PBEsol": 3.41, "rev-vdW-DF2": 2.91, "HSE06+D3(BJ)": 3.27}}, "agreement_on_the_sign": {"heaped less flat, for the whole cluster (positive if flat is lower)": "all 4 methods agree", "binding per atom, against lone adatoms": "all 4 methods agree"}, "structures_in_r²SCAN+rVV10": {"surface_cell_ang": [[12.69, 0.0], [6.34, 10.99]], "flat": {"shape": "planar", "raised_atoms": 0, "distances_between_neighbours_ang": [2.77, 2.77, 2.77, 2.77], "each_atom's_nearest_in_the_slab_ang": ["S 3.99", "S 3.59", "S 3.57", "S 4.08"], "heights_over_the_clean_slab's_highest_atom_but_H_ang": [3.79, 3.18, 3.13, 3.87], "largest_move_of_a_slab_atom_but_H_ang": 0.01, "bader_charge_e": 0.18, "atoms'_Hirshfeld_moments_muB": [0.6, -0.6, -0.6, 0.6], "moment_of_the_cell_muB": 0.0, "highest_filled_and_lowest_empty_level_on_the_mesh_from_the_vacuum_eV": [-5.13, -4.11], "binding_within_the_cluster_lifted_off_and_frozen_eV": 7.32, "binding_of_that_frozen_cluster_to_the_slab_eV": 0.71, "distance_to_its_periodic_image_ang": 8.9, "atoms_from_its_middle_ang": ["Sb -0.95 1.66 0.30", "Sb -1.64 -0.95 -0.31", "Sb 1.64 0.93 -0.36", "Sb 0.95 -1.65 0.37"], "nearest_slab_atoms_ang": ["S 1.39 2.63 -3.49", "S 2.99 -0.13 -3.49", "S -0.19 -0.13 -3.49", "S -3.36 -0.13 -3.50", "S -1.78 -2.87 -3.49", "S -1.78 2.62 -3.49"]}, "heaped": {"shape": "three-dimensional", "raised_atoms": 1, "distances_between_neighbours_ang": [2.82, 2.82, 2.82, 2.83, 2.83, 2.83], "each_atom's_nearest_in_the_slab_ang": ["S 5.72", "S 3.78", "S 3.78", "S 3.77"], "heights_over_the_clean_slab's_highest_atom_but_H_ang": [5.71, 3.4, 3.41, 3.39], "largest_move_of_a_slab_atom_but_H_ang": 0.01, "bader_charge_e": 0.12, "atoms'_Hirshfeld_moments_muB": [0.0, 0.0, 0.0, 0.0], "moment_of_the_cell_muB": 0.0, "highest_filled_and_lowest_empty_level_on_the_mesh_from_the_vacuum_eV": [-5.73, -4.05], "binding_within_the_cluster_lifted_off_and_frozen_eV": 9.06, "binding_of_that_frozen_cluster_to_the_slab_eV": 0.6, "distance_to_its_periodic_image_ang": 9.9, "atoms_from_its_middle_ang": ["Sb -0.01 0.00 1.74", "Sb -0.01 -1.63 -0.58", "Sb 1.42 0.80 -0.57", "Sb -1.40 0.83 -0.59"], "nearest_slab_atoms_ang": ["S 0.01 0.00 -3.99", "S -1.57 2.74 -3.98", "S -1.58 -2.75 -3.98", "S -3.16 -0.01 -3.98", "S 3.18 -0.01 -3.98", "S 1.60 -2.75 -3.98", "S 1.60 2.74 -3.98"]}}, "states_in_HSE06+D3(BJ)": {"flat": {"moment_of_the_cell_muB": 0.0, "highest_filled_and_lowest_empty_level_on_the_mesh_from_the_vacuum_eV": [-5.29, -3.93]}, "heaped": {"moment_of_the_cell_muB": 0.0, "highest_filled_and_lowest_empty_level_on_the_mesh_from_the_vacuum_eV": [-5.93, -3.9]}, "clean slab": {"band_edges_from_the_vacuum_on_a_3x3_mesh_through_Gamma_eV": [-6.38, -4.23]}, "D3's_part_of_heaped_less_flat_which_can_jump_with_coordination_eV": 0.26}, "lone_adatom": {"binding_against_the_free_atom_eV": {"r²SCAN+rVV10": 0.28, "PBEsol": 0.47, "rev-vdW-DF2": 0.5, "HSE06+D3(BJ)": 0.49}, "in_r²SCAN+rVV10": {"each_atom's_nearest_in_the_slab_ang": ["S 2.39"], "heights_over_the_clean_slab's_highest_atom_but_H_ang": [2.38], "largest_move_of_a_slab_atom_but_H_ang": 0.04, "bader_charge_e": 0.29, "atoms'_Hirshfeld_moments_muB": [0.9], "moment_of_the_cell_muB": 1.0, "highest_filled_and_lowest_empty_level_on_the_mesh_from_the_vacuum_eV": [-4.85, -4.39]}}, "free_atom's_unpaired_electrons": {"r²SCAN+rVV10": 3.0, "PBEsol": 3.0, "rev-vdW-DF2": 3.0, "HSE06+D3(BJ)": 3.0}, "clean_slab_in_r²SCAN+rVV10": {"band_edges_from_the_vacuum_on_a_3x3_mesh_through_Gamma_eV": [-6.16, -4.39]}, "other_runs": "Those of the lone adatom, the clean slab and the other references are in this pair's record of two atoms, and each smaller cluster's in its own.", "run_times": ["relaxations with a learned potential, and not DFT, 5 runs (52 atoms): 1 to 14 s each on one shared H100.", "search for a cluster's structures on the learned potential PET-MAD-S v1.6.0 (52 atoms): 175 s on 8 vCPUs (AMD EPYC).", "search for a cluster's structures on the learned potential PET-OMat-S v1.0.0 (52 atoms): 233 s on 8 vCPUs (AMD EPYC).", "r²SCAN+rVV10 points of a first look at a cluster, in the DFT code, 7 runs (52 atoms): 70 to 186 s each on 8 vCPUs (AMD EPYC, AMD EPYC 9755, Intel Xeon).", "r²SCAN+rVV10 points of a first look at a cluster (first steps chosen on PET-MAD-S v1.6.0, corrected to them), in the DFT code, 5 runs (52 atoms): 73 to 179 s each on 8 vCPUs (AMD EPYC, AMD EPYC 9755, Intel Xeon).", "r²SCAN+rVV10 points of a first look at a cluster (first steps chosen on PET-OMat-S v1.0.0, corrected to them), in the DFT code, 4 runs (52 atoms): 69 to 150 s each on 8 vCPUs (AMD EPYC, AMD EPYC 9755, Intel Xeon).", "r²SCAN+rVV10 points that relax a cluster (first steps chosen on PET-MAD-S v1.6.0, corrected to them), in the DFT code (52 atoms): 1,003 s on 8 vCPUs (AMD EPYC 9755).", "r²SCAN+rVV10 points that relax a cluster (first steps chosen on PET-OMat-S v1.0.0, corrected to them), in the DFT code (52 atoms): 156 s on 8 vCPUs (AMD EPYC).", "r²SCAN+rVV10 points that relax a cluster, in the DFT code (52 atoms): 104 s on 8 vCPUs (AMD EPYC).", "r²SCAN+rVV10 points that relax a cluster, with the search for lower states, in the DFT code, 2 runs (52 atoms): 230 to 658 s each on 16 vCPUs (Intel Xeon).", "r²SCAN+rVV10 points that relax a cluster, with the search for lower states (first steps chosen on PET-OMat-S v1.0.0, corrected to them), in the DFT code (52 atoms): 447 s on 16 vCPUs (AMD EPYC).", "r²SCAN+rVV10 points that relax a cluster, with the search for lower states (first steps chosen on PET-MAD-S v1.6.0, corrected to them), in the DFT code (52 atoms): 176 s on 16 vCPUs (AMD EPYC 9R45).", "PBEsol points that relax a cluster, with the search for lower states (first steps chosen on PET-OMat-S v1.0.0, corrected to them), in the DFT code (52 atoms): 291 s on 16 vCPUs (Intel Xeon).", "rev-vdW-DF2 points that relax a cluster, with the search for lower states (first steps chosen on PET-OMat-S v1.0.0, corrected to them), in the DFT code (52 atoms): 409 s on 16 vCPUs (Intel Xeon).", "HSE06+D3(BJ) single point of a cluster on its slab, with the search for lower states, in the DFT code, 2 runs (52 atoms): 1,148 to 1,284 s each on 32 vCPUs (AMD EPYC 9755).", "r²SCAN+rVV10 single points of a cluster lifted off its slab, with the search for lower states, in the DFT code, 2 runs (4 atoms): 55 to 75 s each on 8 vCPUs (AMD EPYC 9755).", "PBEsol points that relax a cluster, with the search for lower states (first steps chosen on PET-MAD-S v1.6.0, corrected to them), in the DFT code (52 atoms): 77 s on 16 vCPUs (AMD EPYC).", "rev-vdW-DF2 points that relax a cluster, with the search for lower states (first steps chosen on PET-MAD-S v1.6.0, corrected to them), in the DFT code (52 atoms): 183 s on 16 vCPUs (Intel Xeon)."]}